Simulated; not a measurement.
{"series": "Solutes and the host's own atoms diffusing along the Σ13 (431)[-111] symmetric tilt boundary of Mo (bcc)", "what_changes": "the moving element", "about": "These values are gathered from the members' own records, and the series may have further members that aren't given here. A pair of members is compared in the methods that have both. The methods disagree on it if two put it in opposite orders, each by more than any stated margin, and it's otherwise too close to tell if one is within that margin. Signs are counted likewise. A percentage is null where the mean size is within the margin. Agreement between methods doesn't show that they're right.", "quantities": [{"quantity": "activation energy in the easiest direction, in eV", "methods_and_checks": [{"for": ["H", "B", "C", "N", "O", "F", "Mg", "Al", "Si", "P", "S", "Cl", "Ti", "Ni", "Cu", "Zn", "Nb", "Mo's own atoms", "Ru", "Sn", "Ta", "W", "Re"], "about": "r²SCAN forms and saddles in the DFT code, from a learned potential's search, with the other methods as single points on those structures, scaled to their own lattices. They're at 0 K, with one defect in a small periodic cell. Each activation energy counts from the lowest state in its own cell, so a boundary that binds the mover can have a higher one than the crystal and still carry more. H, B, C, N and O were made to travel only as interstitials. This sort missed its lab check, of activation energies in metals. Differences between guests in one metal were off by 0.41 eV, or 148% of their measured size. Differences between metals' self-diffusion were off by 0.50 eV, or 54% of their measured size. Most guests' measurements are of the triple product, which includes segregation, and were compared with the route's top over the guest in the perfect crystal. The median of three of our higher-energy boundaries stood for a polycrystal. Each was taken in its easiest direction, though a real polycrystal needs the harder ones too."}, {"for": ["Mn"], "about": "r²SCAN forms and saddles in the DFT code, from a learned potential's search, with the other methods as single points on those structures, scaled to their own lattices. They're at 0 K, with one defect in a small periodic cell. Each activation energy counts from the lowest state in its own cell, so a boundary that binds the mover can have a higher one than the crystal and still carry more. H, B, C, N and O were made to travel only as interstitials. This sort missed its lab check, of activation energies in metals. Differences between guests in one metal were off by 0.41 eV, or 148% of their measured size. Differences between metals' self-diffusion were off by 0.50 eV, or 54% of their measured size. Most guests' measurements are of the triple product, which includes segregation, and were compared with the route's top over the guest in the perfect crystal. The median of three of our higher-energy boundaries stood for a polycrystal. Each was taken in its easiest direction, though a real polycrystal needs the harder ones too."}], "members": [{"member": "H", "r²SCAN": 0.26, "PBEsol": 0.24, "RPBE": 0.23}, {"member": "B", "r²SCAN": 0.85, "PBEsol": 0.85, "RPBE": 0.8}, {"member": "C", "r²SCAN": 0.63, "PBEsol": 0.71, "RPBE": 0.65}, {"member": "N", "r²SCAN": 0.9, "PBEsol": 0.92, "RPBE": 0.84}, {"member": "O", "r²SCAN": 0.83, "PBEsol": 0.81, "RPBE": 0.72}, {"member": "F", "r²SCAN": 0.7, "PBEsol": 0.65, "RPBE": 0.62}, {"member": "Mg", "r²SCAN": 2.74, "PBEsol": 2.75, "RPBE": 2.53}, {"member": "Al", "r²SCAN": 2.54, "PBEsol": 2.51, "RPBE": 2.35}, {"member": "Si", "r²SCAN": 1.8, "PBEsol": 1.82, "RPBE": 1.64}, {"member": "P", "r²SCAN": 1.04, "PBEsol": 1.12, "RPBE": 0.94}, {"member": "S", "r²SCAN": 0.72, "PBEsol": 0.71, "RPBE": 0.65}, {"member": "Cl", "r²SCAN": 0.8, "PBEsol": 0.76, "RPBE": 0.75}, {"member": "Ti", "r²SCAN": 3.14, "PBEsol": 3.04, "RPBE": 2.92}, {"member": "Mn", "r²SCAN": 2.19, "PBEsol": 1.94, "RPBE": 1.9}, {"member": "Ni", "r²SCAN": 1.64, "PBEsol": 1.66, "RPBE": 1.58}, {"member": "Cu", "r²SCAN": 1.85, "PBEsol": 1.86, "RPBE": 1.78}, {"member": "Zn", "r²SCAN": 2.19, "PBEsol": 2.18, "RPBE": 2.09}, {"member": "Nb", "r²SCAN": 3.29, "PBEsol": 3.19, "RPBE": 3.02}, {"member": "Mo's own atoms", "r²SCAN": 2.72, "PBEsol": 2.63, "RPBE": 2.46}, {"member": "Ru", "r²SCAN": 2.76, "PBEsol": 2.69, "RPBE": 2.55}, {"member": "Sn", "r²SCAN": 2.61, "PBEsol": 2.57, "RPBE": 2.41}, {"member": "Ta", "r²SCAN": 3.43, "PBEsol": 3.35, "RPBE": 3.19}, {"member": "W", "r²SCAN": 2.95, "PBEsol": 2.87, "RPBE": 2.7}, {"member": "Re", "r²SCAN": 3.04, "PBEsol": 2.94, "RPBE": 2.79}], "agreement": {"margin": 0.05, "PBEsol against r²SCAN": {"on_each_member's_sign": {"agree": 24, "disagree": 0}, "on_each_pair's_order": {"agree": 262, "disagree": 1, "too_close_to_tell": 13}, "mean_difference": -0.0354, "mean_absolute_difference_as_percent_of_the_mean_size": 2.9, "mean_absolute_difference_in_changes_between_members_as_percent_of_their_mean_size": 6.3}, "RPBE against r²SCAN": {"on_each_member's_sign": {"agree": 24, "disagree": 0}, "on_each_pair's_order": {"agree": 263, "disagree": 0, "too_close_to_tell": 13}, "mean_difference": -0.146, "mean_absolute_difference_as_percent_of_the_mean_size": 7.8, "mean_absolute_difference_in_changes_between_members_as_percent_of_their_mean_size": 9.0}}}, {"quantity": "segregation energy of the lowest state, in eV (negative where it's bound)", "methods_and_checks": [{"for": ["H", "B", "C", "N", "O", "F", "Mg", "Al", "Si", "P", "S", "Cl", "Ti", "Ni", "Cu", "Zn", "Nb", "Ru", "Sn", "Ta", "W", "Re"], "about": "r²SCAN forms and saddles in the DFT code, from a learned potential's search, with the other methods as single points on those structures, scaled to their own lattices. They're at 0 K, with one defect in a small periodic cell. Each activation energy counts from the lowest state in its own cell, so a boundary that binds the mover can have a higher one than the crystal and still carry more. H, B, C, N and O were made to travel only as interstitials. This sort missed its lab check, of activation energies in metals. Differences between guests in one metal were off by 0.41 eV, or 148% of their measured size. Differences between metals' self-diffusion were off by 0.50 eV, or 54% of their measured size. Most guests' measurements are of the triple product, which includes segregation, and were compared with the route's top over the guest in the perfect crystal. The median of three of our higher-energy boundaries stood for a polycrystal. Each was taken in its easiest direction, though a real polycrystal needs the harder ones too."}, {"for": ["Mn"], "about": "r²SCAN forms and saddles in the DFT code, from a learned potential's search, with the other methods as single points on those structures, scaled to their own lattices. They're at 0 K, with one defect in a small periodic cell. Each activation energy counts from the lowest state in its own cell, so a boundary that binds the mover can have a higher one than the crystal and still carry more. H, B, C, N and O were made to travel only as interstitials. This sort missed its lab check, of activation energies in metals. Differences between guests in one metal were off by 0.41 eV, or 148% of their measured size. Differences between metals' self-diffusion were off by 0.50 eV, or 54% of their measured size. Most guests' measurements are of the triple product, which includes segregation, and were compared with the route's top over the guest in the perfect crystal. The median of three of our higher-energy boundaries stood for a polycrystal. Each was taken in its easiest direction, though a real polycrystal needs the harder ones too."}], "members": [{"member": "H", "r²SCAN": -0.78, "PBEsol": -0.82, "RPBE": -0.73}, {"member": "B", "r²SCAN": -2.6, "PBEsol": -2.59, "RPBE": -2.35}, {"member": "C", "r²SCAN": -1.77, "PBEsol": -1.77, "RPBE": -1.58}, {"member": "N", "r²SCAN": -1.66, "PBEsol": -1.66, "RPBE": -1.52}, {"member": "O", "note": "For O as an interstitial, in the perfect crystal: its path is nearly flat, and in r²SCAN, PBEsol and RPBE the point that the search took for its top lies under its lowest form, so the energies count from that point, and the barrier is the size of their difference.", "r²SCAN": -2.27, "PBEsol": -2.21, "RPBE": -2.06}, {"member": "F", "r²SCAN": -2.41, "PBEsol": -2.28, "RPBE": -2.11}, {"member": "Mg", "r²SCAN": -0.44, "PBEsol": -0.42, "RPBE": -0.44}, {"member": "Al", "r²SCAN": -0.15, "PBEsol": -0.1, "RPBE": -0.11}, {"member": "Si", "r²SCAN": -0.76, "PBEsol": -0.69, "RPBE": -0.7}, {"member": "P", "r²SCAN": -1.5, "PBEsol": -1.38, "RPBE": -1.38}, {"member": "S", "r²SCAN": -2.1, "PBEsol": -1.81, "RPBE": -1.83}, {"member": "Cl", "r²SCAN": -1.74, "PBEsol": -1.5, "RPBE": -1.4}, {"member": "Ti", "r²SCAN": -0.04, "PBEsol": -0.01, "RPBE": -0.05}, {"member": "Mn", "r²SCAN": -0.33, "PBEsol": -0.74, "RPBE": -0.51}, {"member": "Ni", "r²SCAN": -1.05, "PBEsol": -1.0, "RPBE": -0.9}, {"member": "Cu", "r²SCAN": -0.73, "PBEsol": -0.68, "RPBE": -0.6}, {"member": "Zn", "r²SCAN": -0.43, "PBEsol": -0.38, "RPBE": -0.33}, {"member": "Nb", "r²SCAN": -0.3, "PBEsol": -0.28, "RPBE": -0.26}, {"member": "Ru", "r²SCAN": -0.89, "PBEsol": -0.83, "RPBE": -0.81}, {"member": "Sn", "r²SCAN": -0.74, "PBEsol": -0.75, "RPBE": -0.75}, {"member": "Ta", "r²SCAN": -0.2, "PBEsol": -0.21, "RPBE": -0.2}, {"member": "W", "r²SCAN": 0.01, "PBEsol": 0.01, "RPBE": 0.01}, {"member": "Re", "r²SCAN": -0.36, "PBEsol": -0.34, "RPBE": -0.34}], "agreement": {"margin": 0.05, "PBEsol against r²SCAN": {"on_each_member's_sign": {"agree": 21, "disagree": 0, "too_close_to_tell": 2}, "on_each_pair's_order": {"agree": 232, "disagree": 4, "too_close_to_tell": 17}, "mean_difference": 0.0348, "mean_absolute_difference_as_percent_of_the_mean_size": 7.5, "mean_absolute_difference_in_changes_between_members_as_percent_of_their_mean_size": 12.1}, "RPBE against r²SCAN": {"on_each_member's_sign": {"agree": 21, "disagree": 0, "too_close_to_tell": 2}, "on_each_pair's_order": {"agree": 235, "disagree": 3, "too_close_to_tell": 15}, "mean_difference": 0.0996, "mean_absolute_difference_as_percent_of_the_mean_size": 11.6, "mean_absolute_difference_in_changes_between_members_as_percent_of_their_mean_size": 14.7}}}, {"quantity": "activation energy in the easiest direction less the perfect crystal's, in eV", "methods_and_checks": [{"for": ["H", "B", "C", "N", "O", "F", "Mg", "Al", "Si", "P", "S", "Cl", "Ti", "Ni", "Cu", "Zn", "Nb", "Mo's own atoms", "Ru", "Sn", "Ta", "W", "Re"], "about": "r²SCAN forms and saddles in the DFT code, from a learned potential's search, with the other methods as single points on those structures, scaled to their own lattices. They're at 0 K, with one defect in a small periodic cell. Each activation energy counts from the lowest state in its own cell, so a boundary that binds the mover can have a higher one than the crystal and still carry more. H, B, C, N and O were made to travel only as interstitials. This sort missed its lab check, of activation energies in metals. Differences between guests in one metal were off by 0.41 eV, or 148% of their measured size. Differences between metals' self-diffusion were off by 0.50 eV, or 54% of their measured size. Most guests' measurements are of the triple product, which includes segregation, and were compared with the route's top over the guest in the perfect crystal. The median of three of our higher-energy boundaries stood for a polycrystal. Each was taken in its easiest direction, though a real polycrystal needs the harder ones too."}, {"for": ["Mn"], "about": "r²SCAN forms and saddles in the DFT code, from a learned potential's search, with the other methods as single points on those structures, scaled to their own lattices. They're at 0 K, with one defect in a small periodic cell. Each activation energy counts from the lowest state in its own cell, so a boundary that binds the mover can have a higher one than the crystal and still carry more. H, B, C, N and O were made to travel only as interstitials. This sort missed its lab check, of activation energies in metals. Differences between guests in one metal were off by 0.41 eV, or 148% of their measured size. Differences between metals' self-diffusion were off by 0.50 eV, or 54% of their measured size. Most guests' measurements are of the triple product, which includes segregation, and were compared with the route's top over the guest in the perfect crystal. The median of three of our higher-energy boundaries stood for a polycrystal. Each was taken in its easiest direction, though a real polycrystal needs the harder ones too."}], "members": [{"member": "H", "r²SCAN": 0.09, "PBEsol": 0.08, "RPBE": 0.07}, {"member": "B", "r²SCAN": -0.44, "PBEsol": -0.39, "RPBE": -0.4}, {"member": "C", "r²SCAN": -0.69, "PBEsol": -0.63, "RPBE": -0.59}, {"member": "N", "r²SCAN": 0.11, "PBEsol": 0.13, "RPBE": 0.15}, {"member": "O", "note": "For O as an interstitial, in the perfect crystal: its path is nearly flat, and in r²SCAN, PBEsol and RPBE the point that the search took for its top lies under its lowest form, so the energies count from that point, and the barrier is the size of their difference.", "r²SCAN": 0.81, "PBEsol": 0.74, "RPBE": 0.62}, {"member": "F", "r²SCAN": 0.13, "PBEsol": 0.0, "RPBE": -0.09}, {"member": "Mg", "r²SCAN": -1.57, "PBEsol": -1.4, "RPBE": -1.33}, {"member": "Al", "r²SCAN": -1.91, "PBEsol": -1.76, "RPBE": -1.63}, {"member": "Si", "r²SCAN": -2.44, "PBEsol": -2.25, "RPBE": -2.15}, {"member": "P", "r²SCAN": -3.0, "PBEsol": -2.78, "RPBE": -2.68}, {"member": "S", "r²SCAN": -2.17, "PBEsol": -2.4, "RPBE": -2.1}, {"member": "Cl", "r²SCAN": -2.27, "PBEsol": -2.41, "RPBE": -2.25}, {"member": "Ti", "r²SCAN": -1.42, "PBEsol": -1.34, "RPBE": -1.17}, {"member": "Mn", "r²SCAN": -2.17, "PBEsol": -2.07, "RPBE": -1.93}, {"member": "Ni", "r²SCAN": -2.4, "PBEsol": -2.2, "RPBE": -2.04}, {"member": "Cu", "r²SCAN": -2.38, "PBEsol": -2.19, "RPBE": -2.02}, {"member": "Zn", "r²SCAN": -2.17, "PBEsol": -2.0, "RPBE": -1.83}, {"member": "Nb", "r²SCAN": -1.15, "PBEsol": -1.06, "RPBE": -0.96}, {"member": "Mo's own atoms", "r²SCAN": -1.7, "PBEsol": -1.59, "RPBE": -1.49}, {"member": "Ru", "r²SCAN": -1.16, "PBEsol": -1.07, "RPBE": -0.95}, {"member": "Sn", "r²SCAN": -1.55, "PBEsol": -1.42, "RPBE": -1.3}, {"member": "Ta", "r²SCAN": -1.06, "PBEsol": -0.95, "RPBE": -0.83}, {"member": "W", "r²SCAN": -1.76, "PBEsol": -1.6, "RPBE": -1.51}, {"member": "Re", "r²SCAN": -1.53, "PBEsol": -1.38, "RPBE": -1.26}], "agreement": {"margin": 0.05, "PBEsol against r²SCAN": {"on_each_member's_sign": {"agree": 23, "disagree": 0, "too_close_to_tell": 1}, "on_each_pair's_order": {"agree": 255, "disagree": 6, "too_close_to_tell": 15}, "mean_difference": 0.0775, "mean_absolute_difference_as_percent_of_the_mean_size": 8.4, "mean_absolute_difference_in_changes_between_members_as_percent_of_their_mean_size": 11.5}, "RPBE against r²SCAN": {"on_each_member's_sign": {"agree": 23, "disagree": 1}, "on_each_pair's_order": {"agree": 257, "disagree": 5, "too_close_to_tell": 14}, "mean_difference": 0.172, "mean_absolute_difference_as_percent_of_the_mean_size": 13.8, "mean_absolute_difference_in_changes_between_members_as_percent_of_their_mean_size": 15.6}}}, {"quantity": "activation energy of that mover's dilute flux in the easiest direction less the perfect crystal's, in eV (with the segregation energy counted)", "methods_and_checks": [{"for": ["H", "B", "C", "N", "O", "F", "Mg", "Al", "Si", "P", "S", "Cl", "Ti", "Ni", "Cu", "Zn", "Nb", "Ru", "Sn", "Ta", "W", "Re"], "about": "r²SCAN forms and saddles in the DFT code, from a learned potential's search, with the other methods as single points on those structures, scaled to their own lattices. They're at 0 K, with one defect in a small periodic cell. Each activation energy counts from the lowest state in its own cell, so a boundary that binds the mover can have a higher one than the crystal and still carry more. H, B, C, N and O were made to travel only as interstitials. This sort missed its lab check, of activation energies in metals. Differences between guests in one metal were off by 0.41 eV, or 148% of their measured size. Differences between metals' self-diffusion were off by 0.50 eV, or 54% of their measured size. Most guests' measurements are of the triple product, which includes segregation, and were compared with the route's top over the guest in the perfect crystal. The median of three of our higher-energy boundaries stood for a polycrystal. Each was taken in its easiest direction, though a real polycrystal needs the harder ones too."}, {"for": ["Mn"], "about": "r²SCAN forms and saddles in the DFT code, from a learned potential's search, with the other methods as single points on those structures, scaled to their own lattices. They're at 0 K, with one defect in a small periodic cell. Each activation energy counts from the lowest state in its own cell, so a boundary that binds the mover can have a higher one than the crystal and still carry more. H, B, C, N and O were made to travel only as interstitials. This sort missed its lab check, of activation energies in metals. Differences between guests in one metal were off by 0.41 eV, or 148% of their measured size. Differences between metals' self-diffusion were off by 0.50 eV, or 54% of their measured size. Most guests' measurements are of the triple product, which includes segregation, and were compared with the route's top over the guest in the perfect crystal. The median of three of our higher-energy boundaries stood for a polycrystal. Each was taken in its easiest direction, though a real polycrystal needs the harder ones too."}], "members": [{"member": "H", "r²SCAN": -0.69, "PBEsol": -0.74, "RPBE": -0.66}, {"member": "B", "r²SCAN": -3.03, "PBEsol": -2.98, "RPBE": -2.75}, {"member": "C", "r²SCAN": -2.46, "PBEsol": -2.4, "RPBE": -2.17}, {"member": "N", "r²SCAN": -1.55, "PBEsol": -1.53, "RPBE": -1.37}, {"member": "O", "note": "For O as an interstitial, in the perfect crystal: its path is nearly flat, and in r²SCAN, PBEsol and RPBE the point that the search took for its top lies under its lowest form, so the energies count from that point, and the barrier is the size of their difference.", "r²SCAN": -1.47, "PBEsol": -1.48, "RPBE": -1.44}, {"member": "F", "r²SCAN": -2.29, "PBEsol": -2.28, "RPBE": -2.2}, {"member": "Mg", "r²SCAN": -2.01, "PBEsol": -1.82, "RPBE": -1.77}, {"member": "Al", "r²SCAN": -2.06, "PBEsol": -1.86, "RPBE": -1.74}, {"member": "Si", "r²SCAN": -3.2, "PBEsol": -2.94, "RPBE": -2.85}, {"member": "P", "r²SCAN": -4.5, "PBEsol": -4.16, "RPBE": -4.06}, {"member": "S", "r²SCAN": -4.27, "PBEsol": -4.21, "RPBE": -3.93}, {"member": "Cl", "r²SCAN": -4.01, "PBEsol": -3.91, "RPBE": -3.65}, {"member": "Ti", "r²SCAN": -1.46, "PBEsol": -1.35, "RPBE": -1.22}, {"member": "Mn", "r²SCAN": -2.51, "PBEsol": -2.81, "RPBE": -2.43}, {"member": "Ni", "r²SCAN": -3.46, "PBEsol": -3.21, "RPBE": -2.94}, {"member": "Cu", "r²SCAN": -3.11, "PBEsol": -2.87, "RPBE": -2.62}, {"member": "Zn", "r²SCAN": -2.6, "PBEsol": -2.38, "RPBE": -2.16}, {"member": "Nb", "r²SCAN": -1.45, "PBEsol": -1.34, "RPBE": -1.22}, {"member": "Ru", "r²SCAN": -2.05, "PBEsol": -1.9, "RPBE": -1.76}, {"member": "Sn", "r²SCAN": -2.29, "PBEsol": -2.17, "RPBE": -2.05}, {"member": "Ta", "r²SCAN": -1.26, "PBEsol": -1.16, "RPBE": -1.03}, {"member": "W", "r²SCAN": -1.75, "PBEsol": -1.59, "RPBE": -1.5}, {"member": "Re", "r²SCAN": -1.89, "PBEsol": -1.71, "RPBE": -1.6}], "agreement": {"margin": 0.05, "PBEsol against r²SCAN": {"on_each_member's_sign": {"agree": 23, "disagree": 0}, "on_each_pair's_order": {"agree": 239, "disagree": 2, "too_close_to_tell": 12}, "mean_difference": 0.112, "mean_absolute_difference_as_percent_of_the_mean_size": 5.9, "mean_absolute_difference_in_changes_between_members_as_percent_of_their_mean_size": 12.5}, "RPBE against r²SCAN": {"on_each_member's_sign": {"agree": 23, "disagree": 0}, "on_each_pair's_order": {"agree": 239, "disagree": 3, "too_close_to_tell": 11}, "mean_difference": 0.272, "mean_absolute_difference_as_percent_of_the_mean_size": 11.3, "mean_absolute_difference_in_changes_between_members_as_percent_of_their_mean_size": 13.3}}}]}